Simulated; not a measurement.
{"material": "Fm-3m TaC(100) on F-43m GaSb(100)", "family": "metals on semiconductors and insulators", "design": {"substrate": "GaSb", "film": "TaC", "fit": 1}, "method": "One abrupt interface between two stoichiometric slabs in vacuum, at 0 K, with the film strained to the substrate. Indices are on the axes of each space group's standard setting. Each crystal was relaxed beforehand in r²SCAN+rVV10 in VASP. The learned potential PET-MAD ranked its faces and endings, and with D3 chose the arrangement, and but for magnetic metals and some other magnets set the film's thinning and inner displacements and each slab's far face, which DFT holds as they are. r²SCAN+rVV10 in our DFT code (PAW, 480 eV, dipole correction) relaxed up to 6 Å on each side of the interface, and the same atoms of each slab alone, for up to three pairs of endings. The values are those of the pair with the highest work of separation less the cost of its two cuts, which is the potential's less what the bare slabs gain in DFT. Band edges are those of the unstrained bulk crystals in HSE06, plus any spin–orbit shift from r²SCAN in VASP, lined up by the atoms' potentials in each slab's middle, and followed to the interface along any field there.", "check_against_measurements": {"summary": "The barriers were compared with published measurements on 249 pairs, whatever face was measured and with a pair's two barriers related by its measured gap, and were 0.45 eV off for electrons and 0.53 for holes (root mean square), with the largest misses on wide gaps. Their differences between two substrates under one metal beat predicting none, though for electrons only narrowly without the gaps of over 5 eV, but those between two metals on one substrate didn't: they were 0.44 eV off against 0.38, though 70% of those measured at 0.2 eV or more had the right sign. The works were compared with those of 62 pairs, mostly from liquid drops on ceramics or glass and then raised by 28% (the median by which the solid metals' calculated surface energies exceed their liquids' measured surface tensions), and were 0.76 J/m² too high on average, most of all on nitrides, SiC and diamond, and their differences were worse than predicting none (1.04 against 0.54 J/m²). The dipole is unchecked. Where two metals' barriers were calculated to differ by 0.65 eV or more, the measured difference was typically a third of that, so a ranking of metals is the calculation's, and may not hold in real contacts. The 25 electron barriers that were calculated at 0.6 eV or less, with 1.5 eV or more for holes, were 0.5 eV too low on average. About a fifth of the library was added after this comparison: most of its magnets, ordered alloys and semimetals, every crystal of over 24 atoms, and those with Pr, Nd or a noble gas. Eleven electron barriers with those metals, seven of them Cr's, were then 0.77 eV off, or 0.43 without Cr on BN, which was 2.2 eV too low. Three more were stopped unfinished.", "properties": {"electron barrier": {"bar": "missed, with an error in a change of substrate of 0.63 eV, against a bar of 0.40 and 1.31 for predicting no change", "least_change_taken_as_resolved": "0.65 eV"}, "hole barrier": {"bar": "missed, with an error in a change of substrate of 0.80 eV, against a bar of 0.40 and 1.71 for predicting no change", "least_change_taken_as_resolved": "0.8 eV"}}, "failed": {"a barrier's change between two metals on one substrate": "an error of 0.44 eV, against a bar of 0.40 and 0.38 for predicting no change", "work of separation": "an error in a change of 1.04 J/m², against a bar of 0.45 and 0.54 for predicting no change"}}, "warnings": ["Nothing tests how far the two crystals would react in time, or whether this interface could be grown. Other faces, endings or oxygen contents can give very different values."], "caution": "Some of these results are doubtful; see the notes after them.", "substrate": {"formula": "GaSb", "space_group": "F-43m", "lattice_lengths_A": [6.11, 6.11, 6.11], "face": "(100)", "cells_in_the_ending": 2, "outer_planes_before_relaxing": "Ga, Sb₂ at 1.5 Å", "on_the_relaxed_bare_face": "each element's outermost atom lies at a depth of 0.0 Å for Ga and 0.1 Å for Sb", "hse06_gap_eV": 0.61, "r2scan_rvv10_gap_without_spin_orbit_coupling_eV": 0.49, "spin_orbit_coupling_included": true, "bare_ionisation_energy_eV": 4.34, "bare_electron_affinity_eV": 3.73}, "film": {"formula": "TaC", "space_group": "Fm-3m", "lattice_lengths_A": [4.455, 4.455, 4.455], "face": "(100)", "cells_in_the_ending": 1, "outer_planes_before_relaxing": "TaC, TaC at 2.2 Å", "on_the_relaxed_bare_face": "each element's outermost atom lies at a depth of 0.0 Å for C and 0.2 Å for Ta", "note": "The lattice lengths are the unstrained crystal's, and the bare levels the strained film's.", "bare_work_function_eV": 3.66}, "fit": "4 cells of TaC(100) on 2 of GaSb(100), with [01-1] along [001], in 37.3 Å² and 80 atoms; the film is strained by −3.0% and −3.0% in the plane and +0.9% along its normal", "values": {"electron_barrier_eV": 0.54, "hole_barrier_eV": 0.07, "work_of_separation_J_per_m2": 1.23, "shortest_distance_across_A": 2.1, "interface_dipole_eV": -0.62}, "standard_errors": {}, "definitions": {"electron_barrier_eV": "The substrate's conduction edge less the Fermi level.", "hole_barrier_eV": "The Fermi level less the substrate's valence edge.", "work_of_separation_J_per_m2": "The energy to part the interface into two relaxed slabs, with the film still strained.", "shortest_distance_across_A": "The shortest distance between an atom of the substrate and one of the film.", "interface_dipole_eV": "How far joining raises the film's levels against the substrate's, from where a common vacuum level puts them."}, "search": ["the learned potential PET-MAD, with D3's dispersion, relaxed 32 placings of 2 pairs of endings, and has a work of separation of 1.21 J/m² for this one", "GaSb(100) is made neutral by a partly filled outer plane, and ends, before relaxing and in 2 cells of its face, in Ga, Sb₂ at 1.5 Å", "TaC ends, before relaxing and in one cell of its face, in TaC, TaC at 2.2 Å"], "other_endings": ["in the same DFT with GaSb ending in Sb, Ga₂ at 1.5 Å, which ranks 0.22 J/m² behind: electron barrier 0.75 eV, hole barrier −0.14 eV, dipole −1.43 eV and work of separation 1.25 J/m², with a bare ionisation energy of 4.95 eV for GaSb and C–Sb nearest across (its joined cell's furthest atom, of Sb, moved 1.06 Å; less sure, for charge in r²SCAN's own bands, a negative barrier and states deep in a bare slab's gap)"], "bonding": "shortest distance across 2.10 Å (C–Ga, the film's atom first); contacts within 1.17 times their covalent radii and 0.7 Å of both atoms' shortest: C–Ga 2.7 per nm² at 2.10 Å, Ta–Sb 5.4 per nm² at 3.02 Å", "structure": {"cell_A": [[4.32, 4.32, 0.0], [-4.32, 4.32, 0.0], [0.0, 0.0, 50.4]], "symbols": "Ga Sb Sb Ga Ga Sb Sb Ga Ga Sb Sb Ga Ga Sb Sb Ga Ga Sb Sb Ga Ga Sb Sb Ga Ga Sb Sb Ga Ga Sb Sb Ga Ta C Ta C Ta C Ta C Ta C Ta C Ta C Ta C Ta C Ta C Ta C Ta C Ta C Ta C Ta C Ta C Ta C Ta C Ta C Ta C Ta C Ta C Ta C Ta C", "substrate_atoms": 32, "positions_from_the_learned_potential_A": [[-4.31, 4.32, 7.23], [1.84, 4.32, 7.35], [-1.82, 4.32, 7.35], [2.16, 2.16, 8.95], [2.16, 6.48, 8.96], [0.0, 2.15, 10.53], [-0.0, 6.49, 10.53], [-0.0, 0.0, 12.05], [-0.0, 4.32, 12.05], [2.16, 4.32, 13.57], [-2.16, 4.32, 13.57], [2.16, 2.16, 15.1], [2.16, 6.48, 15.1], [-0.0, 2.16, 16.63], [-0.0, 6.48, 16.63], [0.0, 0.0, 18.16], [0.0, 4.32, 18.16], [2.16, 4.32, 19.68], [-2.16, 4.32, 19.68], [2.16, 2.16, 21.21], [-2.16, 2.16, 21.21], [0.0, 2.16, 22.74], [-0.0, 6.48, 22.74], [0.0, 0.0, 24.26], [0.0, 4.32, 24.26], [2.14, 4.32, 25.78], [-2.14, 4.32, 25.79], [2.16, 2.16, 27.33], [2.16, 6.48, 27.33], [-0.0, 1.82, 28.87], [-0.0, 6.81, 28.87], [-0.02, 4.32, 29.64], [-2.15, 2.17, 42.92], [-2.15, 4.32, 43.17], [0.0, 6.48, 40.76], [-2.16, 2.16, 40.84], [-2.16, 2.16, 38.57], [2.16, 4.32, 38.57], [0.0, 6.49, 36.28], [-2.16, 2.16, 36.35], [-2.16, 2.16, 34.11], [-0.0, 6.48, 34.04], [0.0, 6.52, 31.88], [-2.16, 2.17, 31.75], [0.01, 4.33, 42.92], [0.01, 6.49, 43.17], [-2.16, 4.32, 40.76], [0.0, 4.32, 40.84], [0.0, 4.32, 38.57], [0.0, 2.16, 38.57], [-2.16, 4.32, 36.28], [0.0, 4.32, 36.33], [0.0, 4.32, 34.1], [-2.16, 4.32, 34.06], [-2.17, 4.33, 31.98], [0.0, 4.33, 31.7], [-4.31, 4.33, 42.92], [0.01, 2.16, 43.17], [2.16, 4.32, 40.76], [0.0, 0.0, 40.84], [-4.32, 4.32, 38.57], [0.0, 6.48, 38.57], [2.17, 4.32, 36.29], [0.0, 0.0, 36.36], [0.0, 0.0, 34.13], [2.16, 4.32, 34.07], [2.18, 4.33, 31.98], [0.0, 0.01, 31.78], [-2.15, 6.49, 42.92], [2.17, 4.32, 43.17], [0.0, 2.16, 40.76], [2.16, 2.16, 40.84], [-2.16, 6.48, 38.57], [-2.16, 4.32, 38.57], [0.0, 2.16, 36.28], [2.16, 2.16, 36.35], [2.16, 2.16, 34.11], [-0.0, 2.17, 34.04], [0.0, 2.14, 31.88], [2.16, 2.17, 31.75]], "relaxed_positions_A": [[-4.31, 4.32, 7.23], [1.84, 4.32, 7.35], [-1.82, 4.32, 7.35], [2.16, 2.16, 8.95], [2.16, 6.48, 8.96], [0.0, 2.15, 10.53], [-0.0, 6.49, 10.53], [0.0, 0.0, 12.05], [0.0, 4.32, 12.05], [2.16, 4.32, 13.57], [-2.16, 4.32, 13.57], [2.16, 2.16, 15.1], [2.16, 6.48, 15.1], [0.0, 2.16, 16.63], [0.0, 6.48, 16.63], [0.0, 0.0, 18.16], [0.0, 4.32, 18.16], [2.16, 4.32, 19.68], [-2.16, 4.32, 19.68], [2.16, 2.16, 21.21], [-2.16, 2.16, 21.21], [0.0, 2.16, 22.74], [0.0, 6.48, 22.74], [0.0, 0.0, 24.26], [0.0, 4.32, 24.26], [2.14, 4.32, 25.79], [-2.14, 4.32, 25.79], [2.16, 2.16, 27.33], [2.16, 6.48, 27.33], [0.0, 1.84, 28.85], [0.0, 6.81, 28.85], [-0.04, 4.32, 29.64], [-2.16, 2.17, 42.9], [-2.16, 4.33, 43.16], [-0.0, 6.48, 40.74], [-2.16, 2.16, 40.82], [-2.16, 2.16, 38.55], [2.16, 4.32, 38.55], [0.0, 6.48, 36.24], [-2.16, 2.16, 36.33], [-2.16, 2.16, 34.07], [0.0, 6.48, 34.04], [0.0, 6.53, 31.87], [-2.16, 2.16, 31.75], [0.0, 4.33, 42.9], [0.0, 6.49, 43.16], [-2.16, 4.32, 40.74], [-0.0, 4.32, 40.82], [0.0, 4.32, 38.55], [0.0, 2.16, 38.55], [-2.16, 4.32, 36.26], [0.0, 4.32, 36.32], [-0.0, 4.32, 34.04], [-2.15, 4.32, 34.02], [-2.16, 4.32, 31.92], [0.0, 4.32, 31.73], [-4.32, 4.33, 42.9], [0.0, 2.17, 43.16], [2.16, 4.32, 40.74], [-0.0, 0.0, 40.82], [-4.32, 4.32, 38.55], [0.0, 6.48, 38.55], [2.17, 4.32, 36.26], [0.0, 0.0, 36.33], [0.0, 0.0, 34.09], [2.16, 4.32, 34.02], [2.16, 4.32, 31.92], [0.0, 0.0, 31.78], [-2.16, 6.49, 42.9], [2.16, 4.33, 43.16], [-0.0, 2.16, 40.74], [2.16, 2.16, 40.82], [-2.16, 6.48, 38.55], [-2.16, 4.32, 38.55], [0.0, 2.17, 36.24], [2.16, 2.16, 36.33], [2.16, 2.16, 34.07], [0.0, 2.16, 34.04], [0.0, 2.12, 31.87], [2.16, 2.16, 31.75]], "largest_force_eV_per_A": 0.037}, "notes_on_the_results": {"known_limit": "Against measurements of liquid metals on crystals with a gap, this method's works of separation did worse than predicting no change. They are those of ideal, clean faces, and can be many times the measured ones, above all on diamond, SiC and nitrides. Our DFT code often warns that a k-mesh, which is shifted off Γ, lacks the crystal's symmetry. For 107 bulk crystals with that warning, the HSE06 gaps were within 0.1 eV of VASP's. Its effect on the slabs is untested. ", "warnings": ["GaSb's bare levels, and so the dipole, are those of its partly filled plane, and may be far from a real surface's. So may the line-up, where the crystals hardly bond.", "Alone, the slab of GaSb has rearranged, moving an atom of Ga by 1.3 Å, much as in the joined cell. Its bare levels are that slab's, and the work is measured against it."]}, "run_times": ["structure search with the learned potential PET-MAD and D3 (80 atoms): 107 s on 16 vCPUs (AMD EPYC).", "r²SCAN+rVV10 potentials and edges of a bulk crystal in our DFT code (2 atoms): 4 s on 16 vCPUs (AMD EPYC).", "HSE06 band edges of a bulk crystal in our DFT code (2 atoms): 8 s on 16 vCPUs (AMD EPYC).", "r²SCAN+rVV10 relaxation of a slab in our DFT code, 5 runs (32 to 80 atoms): 42 to 418 s each on 16 vCPUs (AMD EPYC, Intel Xeon).", "r²SCAN+rVV10 single point of a slab in our DFT code, 5 runs (32 to 80 atoms): 33 to 188 s each on 16 vCPUs (AMD EPYC)."]}